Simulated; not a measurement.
{"formula": "V15Pt", "space_group": "Pm-3m", "property": "orbital make-up of the electronic states", "method": {"name": "r²SCAN, with Löwdin's projections of the states", "program": "our DFT code", "known_error": "In our tests on 61 crystals, our DFT code and VASP agreed within 0.05 eV on a centre and 1 point on a share nine times in ten, but another choice of orbitals often changes a share by 10 to 60% of itself, and typically moves a centre by 0.1 eV, or by 0.3 for an early metal's d and 0.7 for a metal's p."}, "notes": ["Our DFT code projects the states on free atoms' orbitals, made orthogonal by Löwdin's method, and our own script averages over energy, so counts and shares are approximate.", "A shell's centre is the mean energy of the middle 80% of its filled states, over all its element's atoms, and its marks are the means around their 10% and 90% points. Its count includes its share of the bonds, so a formally empty shell has one too.", "Energies are from the Fermi level, and states are counted down to −12 eV, or −17 for V 3d. A shell may have gaps between its marks, so its centre is a mean and needn't be a level. Weight in a distant band can pull a mark far out, and the centre too.", "Densities of states are of both spins, and are converged to about 5%, except beside narrow peaks and in dips. Those at the Fermi level are averaged over about 0.1 eV, so beside a steep edge they take in its tail.", "The rest of the states lies in shells that aren't named, such as most elements' outer s, or in no orbital, as between the atoms. Most metals' empty p shells aren't projected on, so their neighbours' counts and shares take in part of that weight.", "These states are calculated without spin–orbit coupling, which would split Pt 5d."], "caution": "The crystal's structure or ground state is in some doubt; see the notes after the results.", "structure": {"cell": {"a": 5.979}, "sites": [["V", "1a", 0, 0, 0], ["V", "3c", 0, 0.5, 0.5], ["V", "3d", 0.5, 0, 0], ["V", "8g", 0.2455, 0.2455, 0.2455], ["Pt", "1b", 0.5, 0.5, 0.5]], "relaxed_in": "r²SCAN", "starting_structure": "a guess, made by putting other elements into another crystal's structure, and relaxing or resizing it with learned potentials"}, "values": {"filled_shells": {"V 3d": {"electrons_per_atom": 4.0, "centre_eV": -1.39, "lower_mark_eV": -3.1, "upper_mark_eV": -0.3}, "Pt 5d": {"electrons_per_atom": 8.8, "centre_eV": -4.71, "lower_mark_eV": -5.1, "upper_mark_eV": -2.7}}, "states_at_the_fermi_level_per_eV_per_atom": 1.28, "mean_states_per_eV_per_atom_in_ranges_from_the_fermi_level": {"−1.5 to 0 eV": 1.7, "−0.3 to 0 eV": 1.44, "0 to 0.3 eV": 0.93, "0 to 1.5 eV": 0.8}, "shares_at_the_fermi_level_percent": {"V 3d": 86, "Pt 5d": 1, "the rest": 13}, "states_at_the_fermi_level_per_eV_per_atom_of_its_element": {"V 3d": 1.17, "Pt 5d": 0.23}}, "ground_state": {"method": "r²SCAN", "program": "our DFT code", "energy_above_hull_meV_per_atom": 0, "magnetic_order": "antiferromagnetic", "kind_of_order_is_decided_in_this_method": false}, "notes_on_the_results": {"notes": ["Within 1.5 eV of the Fermi level the density of states, per eV and atom and averaged over about 0.1 eV, is highest (1.91) at −0.95 eV. It stays above half of that from −1.53 to +0.13 eV, which reaches beyond those 1.5 eV. Within 1.5 eV of the Fermi level it is lowest (0.57) at +0.50 eV.", "The remaining notes are on the crystal's structure and ground state.", "The magnetic order is undecided, since the lowest states are too close to rank with confidence. DFT often gives a metal weak moments that the real one lacks, so this one's may not be real.", "In its magnetic order, a distortion strains the crystal by up to 0.9%, which is averaged out in the structure that is given."]}, "run_times": {"this_property": ["Our DFT code, r²SCAN single point with density of states (32 atoms, 5×5×5 k-mesh, 10×10×10 k-mesh for the density of states, spin-polarised): 3.0 min on 16 vCPUs (AMD EPYC)."]}}